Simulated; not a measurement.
{"series": "Pairs of an interstitial H with a defect on a site of C in diamond, at the charge 0", "what_changes": "the partner", "about": "These values are gathered from the members' own records, and the series may have further members that aren't given here. A pair of members is compared in the methods that have both. The methods disagree on it if two put it in opposite orders, each by more than any stated margin, and it's otherwise too close to tell if one is within that margin. Signs are counted likewise. A percentage is null where the mean size is within the margin. Agreement between methods doesn't show that they're right.", "quantities": [{"quantity": "the relaxation volume, in Å³", "methods_and_checks": ["Plane-wave PAW DFT, from supercells' stresses, with each method on its own lattice. Against measurements, and as a share of their mean size, HSE06 missed the volumes of 12 dopants in Si, Ge, GaAs and diamond by 20% on average, the pressure shifts of 16 levels in Si, Ge, GaAs and InP by 19%, and the traceless dipoles of 6 defects in Si and diamond by 26%, with every clear sign right. Most of those levels' shifts are largely the band's own. No other host was checked, and so no oxide or nitride."], "members": [{"member": "Al on a site of C", "HSE06": 12.1, "DD-r²SCAN": 12.2, "r²SCAN": 12.4}, {"member": "As on a site of C", "HSE06": 13.9, "DD-r²SCAN": 14.0, "r²SCAN": 14.3}, {"member": "B on a site of C", "HSE06": 4.2, "DD-r²SCAN": 4.3, "r²SCAN": 4.4}, {"member": "Be on a site of C", "HSE06": 6.2, "DD-r²SCAN": 6.3, "r²SCAN": 6.3}, {"member": "Mg on a site of C", "HSE06": 12.7, "DD-r²SCAN": 12.8, "r²SCAN": 13.0}, {"member": "N on a site of C", "HSE06": 4.6, "DD-r²SCAN": 4.6, "r²SCAN": 4.7}, {"member": "S on a site of C", "HSE06": 10.3, "DD-r²SCAN": 10.4, "r²SCAN": 10.7}, {"member": "Sn on a site of C", "note": "In the search this pair lay above its separated parts at every Fermi level, so it isn't bound, and would last only while they can't move.", "HSE06": 21.1, "DD-r²SCAN": 21.4, "r²SCAN": 21.8}, {"member": "a vacancy of C", "HSE06": 2.4, "DD-r²SCAN": 2.5, "r²SCAN": 2.5, "HSEsol": 2.3}], "agreement": {"margin": 0.7, "all methods": {"on_each_member's_sign": {"agree": 9, "disagree": 0}, "on_each_pair's_order": {"agree": 34, "disagree": 0, "too_close_to_tell": 2}}, "DD-r²SCAN against HSE06": {"on_each_member's_sign": {"agree": 9, "disagree": 0}, "on_each_pair's_order": {"agree": 34, "disagree": 0, "too_close_to_tell": 2}, "mean_difference": 0.111, "mean_absolute_difference_as_percent_of_the_mean_size": 1.1, "mean_absolute_difference_in_changes_between_members_as_percent_of_their_mean_size": 1.0}, "r²SCAN against HSE06": {"on_each_member's_sign": {"agree": 9, "disagree": 0}, "on_each_pair's_order": {"agree": 34, "disagree": 0, "too_close_to_tell": 2}, "mean_difference": 0.289, "mean_absolute_difference_as_percent_of_the_mean_size": 3.0, "mean_absolute_difference_in_changes_between_members_as_percent_of_their_mean_size": 3.2}}}]}